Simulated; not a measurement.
{"series": "Cu clusters on θ-TaN(0001), with a full layer of NH in the places of the next N", "what_changes": "the number of atoms", "about": "These values are gathered from the members' own records, and the series may have further members that aren't given here. A pair of members is compared in the methods that have both. The methods disagree on it if two put it in opposite orders, each by more than any stated margin, and it's otherwise too close to tell if one is within that margin. Signs are counted likewise. A percentage is null where the mean size is within the margin. Agreement between methods doesn't show that they're right.", "quantities": [{"quantity": "heaped less flat, for the whole cluster (positive if flat is lower), in eV", "methods_and_checks": ["Slab DFT in our DFT code, on the lowest flat and heaped clusters that a search with learned potentials and DFT found. Each semilocal method relaxed those, and any hybrid's or VASP's values are single points. A positive binding is a gain. One that breaks or much stretches a bond of the slab counts as reacted, and is used only where no other was found, or where most clusters react. A cluster is heaped if an atom sits on top of others, or stands over 1.2 Å above one and clearly further from the slab, so an upright one counts. Any other is called flat, and can be tilted, puckered or even three-dimensional. Either may be a saddle. This method missed our own marks against measurements. In r²SCAN+rVV10, dimers' binding on metals had a median error of 47% (0.09 eV; always guessing the measured median gives 34%), too strong in 6 of 14, with the right sign in 10 of 11 changes over 0.1 eV. Lone atoms' binding, nearly all on metals, had a median error of 26% (0.53 eV; always guessing the measured median gives 15%), too strong in 21 of 26, with the right sign in 48 of 62 changes over 0.1 eV. Whether the flat cluster of six is the lower gave the observed wetting in 50 of 59 pairs, and wrongly said 'wets' in 9 and 'does not wet' in 0, while guessing that metals alone are wetted gets 50. No nitride, silica or passivated face was among these. The search can miss a form's lowest cluster, and the slab, its mesh or a sheet's cell can be too small. A search of twice the effort from another seed, on 25 random pairs whose surface mostly stays intact, ended over 0.1 eV lower for 8 of 129 structures and as much higher for 1 (by at most 1.2 eV, or 11% of that one's binding against free atoms). It found 6 forms that the first hadn't, and missed 3. With a denser mesh (and a metal one layer thicker) or a wider sheet, the binding per atom of 12 clusters of four against free atoms moved by at most 0.09 eV (2%). Heaped less flat moved by at most 0.11 eV (10% of its mean size), but for one case whose new search missed the lowest heap, by 2.0 eV."], "members": [{"member": "2 atoms", "note": "Its own record lists doubts.", "PBEsol": 0.22, "RPBE": -0.68}, {"member": "3 atoms", "note": "Its own record lists doubts.", "PBEsol": -1.0, "r²SCAN+rVV10": -1.1}, {"member": "4 atoms", "note": "A reacted structure lies 0.7 eV lower in PBEsol. Its own record lists doubts.", "PBEsol": -1.63, "r²SCAN+rVV10": -1.67, "RPBE": -1.76}, {"member": "5 atoms", "note": "Its flat form's atoms differ in height by 1.5 Å, so that form isn't a level layer. A reacted structure lies 0.5 eV lower in PBEsol. Its own record lists doubts.", "PBEsol": -0.57}]}, {"quantity": "binding of the last atom, against a lone adatom, in eV", "methods_and_checks": ["Slab DFT in our DFT code, on the lowest flat and heaped clusters that a search with learned potentials and DFT found. Each semilocal method relaxed those, and any hybrid's or VASP's values are single points. A positive binding is a gain. One that breaks or much stretches a bond of the slab counts as reacted, and is used only where no other was found, or where most clusters react. A cluster is heaped if an atom sits on top of others, or stands over 1.2 Å above one and clearly further from the slab, so an upright one counts. Any other is called flat, and can be tilted, puckered or even three-dimensional. Either may be a saddle. This method missed our own marks against measurements. In r²SCAN+rVV10, dimers' binding on metals had a median error of 47% (0.09 eV; always guessing the measured median gives 34%), too strong in 6 of 14, with the right sign in 10 of 11 changes over 0.1 eV. Lone atoms' binding, nearly all on metals, had a median error of 26% (0.53 eV; always guessing the measured median gives 15%), too strong in 21 of 26, with the right sign in 48 of 62 changes over 0.1 eV. Whether the flat cluster of six is the lower gave the observed wetting in 50 of 59 pairs, and wrongly said 'wets' in 9 and 'does not wet' in 0, while guessing that metals alone are wetted gets 50. No nitride, silica or passivated face was among these. The search can miss a form's lowest cluster, and the slab, its mesh or a sheet's cell can be too small. A search of twice the effort from another seed, on 25 random pairs whose surface mostly stays intact, ended over 0.1 eV lower for 8 of 129 structures and as much higher for 1 (by at most 1.2 eV, or 11% of that one's binding against free atoms). It found 6 forms that the first hadn't, and missed 3. With a denser mesh (and a metal one layer thicker) or a wider sheet, the binding per atom of 12 clusters of four against free atoms moved by at most 0.09 eV (2%). Heaped less flat moved by at most 0.11 eV (10% of its mean size), but for one case whose new search missed the lowest heap, by 2.0 eV."], "members": [{"member": "2 atoms", "note": "Its own record lists doubts.", "PBEsol": 0.14, "RPBE": 0.81}, {"member": "3 atoms", "note": "Its own record lists doubts.", "PBEsol": 0.92, "r²SCAN+rVV10": 1.1}, {"member": "4 atoms", "note": "A reacted structure lies 0.7 eV lower in PBEsol. Its own record lists doubts.", "PBEsol": 0.44}, {"member": "5 atoms", "note": "Its flat form's atoms differ in height by 1.5 Å, so that form isn't a level layer. A reacted structure lies 0.5 eV lower in PBEsol. Its own record lists doubts.", "PBEsol": 0.68, "r²SCAN+rVV10": 0.67}, {"member": "6 atoms", "note": "A reacted structure lies 2.2 eV lower in PBEsol. Its own record lists doubts.", "PBEsol": 0.92, "r²SCAN+rVV10": 1.02}]}, {"quantity": "energy per atom over the bulk metal, in eV", "methods_and_checks": ["Slab DFT in our DFT code, on the lowest flat and heaped clusters that a search with learned potentials and DFT found. Each semilocal method relaxed those, and any hybrid's or VASP's values are single points. A positive binding is a gain. One that breaks or much stretches a bond of the slab counts as reacted, and is used only where no other was found, or where most clusters react. A cluster is heaped if an atom sits on top of others, or stands over 1.2 Å above one and clearly further from the slab, so an upright one counts. Any other is called flat, and can be tilted, puckered or even three-dimensional. Either may be a saddle. This method missed our own marks against measurements. In r²SCAN+rVV10, dimers' binding on metals had a median error of 47% (0.09 eV; always guessing the measured median gives 34%), too strong in 6 of 14, with the right sign in 10 of 11 changes over 0.1 eV. Lone atoms' binding, nearly all on metals, had a median error of 26% (0.53 eV; always guessing the measured median gives 15%), too strong in 21 of 26, with the right sign in 48 of 62 changes over 0.1 eV. Whether the flat cluster of six is the lower gave the observed wetting in 50 of 59 pairs, and wrongly said 'wets' in 9 and 'does not wet' in 0, while guessing that metals alone are wetted gets 50. No nitride, silica or passivated face was among these. The search can miss a form's lowest cluster, and the slab, its mesh or a sheet's cell can be too small. A search of twice the effort from another seed, on 25 random pairs whose surface mostly stays intact, ended over 0.1 eV lower for 8 of 129 structures and as much higher for 1 (by at most 1.2 eV, or 11% of that one's binding against free atoms). It found 6 forms that the first hadn't, and missed 3. With a denser mesh (and a metal one layer thicker) or a wider sheet, the binding per atom of 12 clusters of four against free atoms moved by at most 0.09 eV (2%). Heaped less flat moved by at most 0.11 eV (10% of its mean size), but for one case whose new search missed the lowest heap, by 2.0 eV."], "members": [{"member": "2 atoms", "note": "Its own record lists doubts.", "PBEsol": 1.99, "r²SCAN+rVV10": 2.06, "RPBE": 1.81}, {"member": "3 atoms", "note": "Its own record lists doubts.", "PBEsol": 1.7, "r²SCAN+rVV10": 1.73}, {"member": "4 atoms", "note": "A reacted structure lies 0.7 eV lower in PBEsol. Its own record lists doubts.", "PBEsol": 1.68, "r²SCAN+rVV10": 1.69, "RPBE": 1.58}, {"member": "5 atoms", "note": "Its flat form's atoms differ in height by 1.5 Å, so that form isn't a level layer. A reacted structure lies 0.5 eV lower in PBEsol. Its own record lists doubts.", "PBEsol": 1.62, "r²SCAN+rVV10": 1.65}, {"member": "6 atoms", "note": "A reacted structure lies 2.2 eV lower in PBEsol. Its own record lists doubts.", "PBEsol": 1.54, "r²SCAN+rVV10": 1.56, "RPBE": 1.33}], "agreement": {"margin": 0.04, "all methods": {"on_each_member's_sign": {"agree": 5, "disagree": 0}, "on_each_pair's_order": {"agree": 8, "disagree": 0, "too_close_to_tell": 2}}, "r²SCAN+rVV10 against PBEsol": {"on_each_member's_sign": {"agree": 5, "disagree": 0}, "on_each_pair's_order": {"agree": 8, "disagree": 0, "too_close_to_tell": 2}, "mean_difference": 0.032, "mean_absolute_difference_as_percent_of_the_mean_size": 1.9, "mean_absolute_difference_in_changes_between_members_as_percent_of_their_mean_size": 13.3}, "RPBE against PBEsol": {"on_each_member's_sign": {"agree": 3, "disagree": 0}, "on_each_pair's_order": {"agree": 3, "disagree": 0}, "mean_difference": -0.163, "mean_absolute_difference_as_percent_of_the_mean_size": 9.4, "mean_absolute_difference_in_changes_between_members_as_percent_of_their_mean_size": 24.4}}}]}